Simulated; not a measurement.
{"subject": "a clean grain boundary", "material": "Si (diamond)", "boundary": "Σ9 (114)[1-10] symmetric tilt boundary", "method": "Plane-wave PAW DFT in our DFT code, at 0 K, without vibrations or spin–orbit coupling. The cell is a periodic bicrystal of 192 atoms, with two equivalent boundaries about 16 Å apart. r²SCAN relaxed its atoms (to 0.01 eV/Å, from a shaken start in place of the program's test for saddles) and its third vector, with the other two held at r²SCAN's bulk lattice. The boundary's energy is the bicrystal's excess over the perfect crystal, on the same k-points in the plane. The work of separation is the energy to part one boundary into two faces in the same repeat, so it has no plastic work and no larger reconstruction. The faces are as the cut leaves them, and may keep part of the boundary. r²SCAN relaxed the faces on a coarser mesh, and their energy is on the bicrystal's. The values in HSE06 and PBEsol are single points on r²SCAN's structures, scaled evenly to each method's own bulk volume. The bicrystal's mesh has 3 k-points, a Gaussian smearing of 0.01 eV is extrapolated to none, and the smooth cutoff's middle is 450 eV in r²SCAN, 300 eV in HSE06 and 450 eV in PBEsol. The search for lower electronic states was on for these energies.", "search": "Potentials only proposed the structures. 5,952 trials, many with annealing, varied the grains' slide and the boundary's number of atoms, in repeats of up to 2 coincidence cells. Most ran on Tersoff's and Kumagai's potentials for silicon, scaled to this lattice, and the learned potential PET-MAD ranked the best. The first two searches, which were independent, ended on the same energy. No other form came close on the potential, and r²SCAN relaxed this one. The cut is the weakest that the potential found among 124 flat and wavy ones, with the two weakest compared in r²SCAN.", "lab_check": "Our energies of semiconductors' boundaries have no lab check, as we found no usable measurement in Si or Ge.", "our_tests": "These are of samples from all our crystals. Of 62 boundaries searched again, about three times as long and from other seeds, 4 fell by 3 to 5% in energy and no other by over 1%. In 30, grains 1.7 times as thick changed the energy by 1.3% on average (at most 6.5%), and the excess volume by 0.03 Å (10% of its mean). Relaxing 13 again, with no symmetry and the program's own tolerances and test for saddles, left 12 within 0.5%, while one grain of the other transformed. On six, VASP's r²SCAN was within 3% of our DFT code's in the work of separation, and in the energy within 4%, or 0.003 J/m² for a twin of 0.02.", "doubts": ["Its work of separation is an upper bound, as a larger repeat or a further search may find a weaker cut.", "Some of these results are doubtful; see the notes after them."], "geometry": {"relation": "The upper grain is the lower one turned by 180° about the boundary's normal.", "disorientation_deg": 38.9, "lower_grain's_directions": {"x": "[1-10]", "y": "[22-1]"}, "r²SCAN_lattice_constants_A": [5.444, 5.444, 5.444], "in_series": ["symmetric tilt about [1-10], at 38.9° (the tilt angle, which is 0° on (001))", "the misorientation of the (114) twin, on other planes through [1-10], at 0.0° (the plane's inclination to (114))"]}, "boundary_energy_J_m2": {"r²SCAN": 0.45, "HSE06": 0.426, "PBEsol": 0.364}, "work_of_separation_J_m2": {"r²SCAN": 2.78, "HSE06": 2.81, "PBEsol": 2.61}, "agreement": "The methods agree on the sign of the boundary's energy, and span 19% of r²SCAN's value. The methods agree on the sign of the work of separation, and span 7% of r²SCAN's value.", "r²SCAN_form": {"about": "A bond joins atoms within 2.95 Å. An atom is disturbed if its nearest shells, of twelve or more atoms, lie, as a root mean square, over a tenth of the shortest bond from their places in either grain. A hole's radius is the distance from its middle to the nearest nucleus. Counts are for one boundary.", "excess_volume_A3_per_A2": 0.36, "repeat_in_coincidence_cells": 2, "repeat's_area_A2": 125.8, "the_boundary's_plane_is": "no mirror or glide plane", "disturbed_atoms_per_nm2": 54.1, "net_bonds_missing_per_nm2": 0.0, "bonds_cut_in_separation_per_nm2": 9.5, "shortest_distances_A": {"bicrystal": {"Si–Si": 2.31}, "bulk": {"Si–Si": 2.36}}, "roomiest_hole's_radius_A": {"bicrystal": 2.93, "bulk": 2.36}}, "r²SCAN_sites": {"about": "The 12 most disturbed of the boundary's unlike sites, and then the bulk's.", "columns": ["element", "height_over_the_boundary_A", "in_each_repeat", "bonds", "shortest_bond_A", "mean_bond_A", "voronoi_volume_A3"], "rows": [["Si", 0.6, 1, 4, 2.36, 2.4, 22.1], ["Si", 0.75, 1, 4, 2.36, 2.37, 21.2], ["Si", -0.02, 1, 4, 2.36, 2.37, 21.1], ["Si", -1.25, 1, 4, 2.37, 2.38, 21.1], ["Si", -1.34, 1, 4, 2.32, 2.35, 20.5], ["Si", -0.04, 1, 4, 2.36, 2.37, 21.2], ["Si", -2.52, 1, 4, 2.36, 2.4, 22.2], ["Si", -2.43, 1, 4, 2.37, 2.42, 22.8], ["Si", 2.75, 1, 4, 2.32, 2.36, 20.2], ["Si", 0.75, 1, 4, 2.34, 2.36, 21.6], ["Si", 0.76, 1, 4, 2.33, 2.35, 20.9], ["Si", 2.75, 1, 4, 2.32, 2.37, 20.4], ["Si", "bulk", null, 4, 2.36, 2.36, 20.2]]}, "band_edges_eV": {"about": "The bicrystal's levels are of its sampled k-points alone, which can miss their extremes by tenths of an eV, and a level within about 0.05 eV of an edge can't be told from it. The grains' edges are the perfect crystal's, aligned by the potentials at the atoms in their middles, and where the grains differ, the edge nearer to midgap is taken, and their offset alone narrows the cell's gap. A level beyond its edge, or a gap wider than the crystal's, comes from that sampling or the thin grains, and means only that no level was found in the gap there.", "r²SCAN": {"gap": 1.18, "the_perfect_crystal's_gap": 0.8, "highest_filled_level_over_the_valence_edge": -0.22, "lowest_empty_level_over_the_conduction_edge": 0.17}, "HSE06": {"gap": 1.54, "the_perfect_crystal's_gap": 1.14, "highest_filled_level_over_the_valence_edge": -0.21, "lowest_empty_level_over_the_conduction_edge": 0.19}, "PBEsol": {"gap": 0.88, "the_perfect_crystal's_gap": 0.49, "highest_filled_level_over_the_valence_edge": -0.22, "lowest_empty_level_over_the_conduction_edge": 0.16}}, "r²SCAN_structure": {"about": "The relaxed bicrystal, in Cartesian Å. One boundary lies at z = 15.75, and the other at about 0.", "cell": [[7.699, 0.0, 0.0], [3.85, 16.333, 0.0], [0.0, 0.0, 31.509]], "atoms": ["Si 3.85 13.32 0.49", "Si 5.77 9.19 0.57", "Si 1.87 0.39 0.60", "Si 7.72 13.39 0.62", "Si 9.62 9.08 0.72", "Si 7.70 3.83 0.72", "Si 3.85 3.81 0.73", "Si 5.84 0.43 0.75", "Si 3.90 7.77 0.75", "Si 7.65 7.78 0.76", "Si 5.75 12.93 1.84", "Si 9.66 12.90 1.84", "Si 5.77 10.66 2.47", "Si 9.64 10.64 2.53", "Si 4.56 6.74 2.75", "Si 7.00 6.75 2.75", "Si 1.27 0.20 2.95", "Si 7.66 4.50 2.98", "Si 3.91 4.48 3.00", "Si 6.50 0.19 3.02", "Si 9.73 14.33 3.71", "Si 5.72 14.35 3.72", "Si 7.69 10.30 3.80", "Si 3.88 10.28 3.82", "Si 1.92 4.00 4.20", "Si 5.81 3.85 4.26", "Si 7.65 8.09 4.53", "Si 3.93 8.06 4.54", "Si 1.89 1.66 4.77", "Si 5.86 1.58 4.85", "Si 7.73 13.99 4.95", "Si 3.87 13.86 5.09", "Si 7.71 11.73 5.66", "Si 1.93 7.54 5.66", "Si 3.87 11.63 5.74", "Si 5.79 7.60 5.85", "Si 3.86 1.18 6.06", "Si 1.91 5.26 6.21", "Si 5.82 5.25 6.21", "Si 7.75 1.22 6.22", "Si 7.73 15.31 6.90", "Si 3.87 15.29 6.96", "Si 9.61 11.22 6.98", "Si 5.82 11.23 6.99", "Si 3.87 4.80 7.42", "Si 7.71 4.83 7.55", "Si 9.62 8.93 7.58", "Si 5.81 8.99 7.69", "Si 3.87 2.53 8.03", "Si 7.73 2.55 8.15", "Si 5.82 14.82 8.19", "Si 9.62 14.86 8.27", "Si 3.85 8.51 8.86", "Si 7.73 8.48 8.90", "Si 9.62 12.58 8.91", "Si 5.81 12.58 8.92", "Si 3.89 6.19 9.30", "Si 1.98 2.10 9.37", "Si 5.77 2.10 9.39", "Si 7.70 6.22 9.50", "Si 5.81 16.18 10.10", "Si 3.86 12.18 10.19", "Si 9.63 16.23 10.23", "Si 7.72 12.09 10.25", "Si 2.02 5.80 10.64", "Si 5.72 5.71 10.69", "Si 3.85 9.89 10.76", "Si 7.73 9.76 10.85", "Si 2.00 3.55 11.22", "Si 5.77 3.42 11.33", "Si 3.92 15.80 11.46", "Si 7.67 15.78 11.51", "Si 5.74 9.30 12.04", "Si 9.69 9.31 12.06", "Si 3.87 13.55 12.15", "Si 7.70 13.52 12.16", "Si 7.81 3.09 12.51", "Si 5.09 7.06 12.52", "Si 2.63 7.07 12.55", "Si 3.81 3.04 12.61", "Si 0.71 0.92 13.24", "Si 3.18 0.87 13.33", "Si 9.64 13.04 13.41", "Si 5.78 13.04 13.43", "Si 5.77 10.73 13.87", "Si 9.64 10.73 13.88", "Si 7.74 4.54 14.38", "Si 5.74 5.81 14.42", "Si 1.98 5.91 14.51", "Si 3.83 4.42 14.54", "Si 7.70 10.51 15.18", "Si 3.86 10.49 15.19", "Si 7.75 0.73 15.50", "Si 3.79 0.67 15.67", "Si 9.64 13.67 15.72", "Si 5.76 13.67 15.73", "Si 7.70 3.02 16.24", "Si 5.78 7.14 16.32", "Si 9.68 15.94 16.35", "Si 3.83 2.94 16.38", "Si 3.85 12.50 16.47", "Si 1.93 7.25 16.47", "Si 7.70 12.53 16.48", "Si 5.71 15.91 16.51", "Si 7.65 8.56 16.51", "Si 3.90 8.55 16.51", "Si 5.80 3.40 17.59", "Si 1.88 3.44 17.60", "Si 5.77 5.67 18.23", "Si 1.91 5.70 18.28", "Si 6.99 9.60 18.50", "Si 4.55 9.58 18.51", "Si 10.28 16.14 18.71", "Si 3.89 11.83 18.73", "Si 7.64 11.85 18.76", "Si 5.05 16.14 18.77", "Si 1.82 2.00 19.47", "Si 5.83 1.98 19.48", "Si 3.86 6.03 19.56", "Si 7.67 6.05 19.57", "Si 9.63 12.34 19.96", "Si 5.74 12.48 20.01", "Si 3.90 8.25 20.29", "Si 7.62 8.27 20.30", "Si 9.66 14.67 20.52", "Si 5.69 14.75 20.61", "Si 3.82 2.34 20.70", "Si 7.68 2.47 20.84", "Si 3.84 4.60 21.42", "Si 9.62 8.79 21.42", "Si 7.68 4.70 21.50", "Si 5.75 8.73 21.61", "Si 7.69 15.16 21.82", "Si 9.64 11.07 21.96", "Si 5.73 11.08 21.96", "Si 3.80 15.12 21.97", "Si 3.82 1.03 22.65", "Si 7.68 1.04 22.71", "Si 1.94 5.12 22.73", "Si 5.73 5.11 22.74", "Si 7.68 11.53 23.17", "Si 3.84 11.50 23.30", "Si 1.93 7.40 23.33", "Si 5.74 7.35 23.45", "Si 7.68 13.80 23.79", "Si 3.82 13.78 23.90", "Si 5.73 1.51 23.95", "Si 1.92 1.47 24.02", "Si 7.70 7.82 24.61", "Si 3.82 7.85 24.65", "Si 1.93 3.75 24.67", "Si 5.74 3.75 24.68", "Si 7.66 10.14 25.06", "Si 9.57 14.23 25.13", "Si 5.78 14.24 25.15", "Si 3.85 10.12 25.25", "Si 5.74 0.15 25.85", "Si 7.69 4.15 25.94", "Si 1.92 0.10 25.99", "Si 3.83 4.24 26.01", "Si 9.53 10.53 26.40", "Si 5.83 10.63 26.45", "Si 7.70 6.44 26.52", "Si 3.82 6.57 26.60", "Si 9.55 12.78 26.97", "Si 5.78 12.91 27.09", "Si 7.63 0.53 27.22", "Si 3.88 0.55 27.26", "Si 5.81 7.03 27.79", "Si 1.86 7.03 27.82", "Si 7.68 2.79 27.90", "Si 3.85 2.81 27.92", "Si 3.74 13.24 28.27", "Si 6.46 9.27 28.28", "Si 8.92 9.26 28.30", "Si 7.74 13.29 28.37", "Si 10.84 15.41 28.99", "Si 8.37 15.47 29.08", "Si 1.91 3.29 29.17", "Si 5.77 3.29 29.18", "Si 5.78 5.60 29.63", "Si 1.91 5.60 29.64", "Si 3.81 11.79 30.14", "Si 5.81 10.52 30.17", "Si 9.56 10.42 30.26", "Si 7.72 11.91 30.29", "Si 3.85 5.83 30.94", "Si 7.69 5.84 30.95", "Si 3.80 15.61 31.25", "Si 7.76 15.67 31.42", "Si 1.91 2.66 31.47", "Si 5.79 2.66 31.49"]}, "notes_on_the_results": {"doubts": ["Few or none of the search's random starts led straight to this form, so a lower one may well exist.", "The grains are distorted even in their middles (an atom's neighbours lie up to 0.14 Å from their places), so the two boundaries interact. ", "In r²SCAN, HSE06 and PBEsol the cleaved cell is spin-polarised."]}, "run_times": ["search for the boundary's low forms, on Tersoff's potential for silicon (in LAMMPS) and the learned potential PET-MAD, 3 runs: 1,200 to 1,456 s each on 16 vCPUs (AMD EPYC).", "search for the boundary's low forms, on Kumagai's potential for silicon (in LAMMPS) and the learned potential PET-MAD, 2 runs: 1,233 to 1,476 s each on 16 vCPUs (AMD EPYC, Intel Xeon).", "r²SCAN relaxation of the bulk, in our DFT code (2 atoms): 4 s on 16 vCPUs (AMD EPYC).", "r²SCAN relaxation of one form of the boundary, with single points of it and of the perfect crystal, in our DFT code (192 atoms): 73 s on 16 vCPUs (AMD EPYC).", "search for the boundary's lowest vacancy and self-interstitial, on the search's potentials (384 atoms): 152 s on 16 vCPUs (AMD EPYC).", "r²SCAN relaxation of the boundary's supercell, in our DFT code, 2 runs (384 atoms): 21 to 24 s each on 32 vCPUs (AMD EPYC).", "search for the weakest cut, on the learned potential PET-MAD (192 atoms): 219 s on 16 vCPUs (AMD EPYC).", "r²SCAN relaxation and single point of the cleaved cell, in our DFT code, 2 runs (192 atoms): 169 to 648 s each on 32 vCPUs (AMD EPYC).", "r²SCAN single points of the bicrystal and the perfect crystal, in our DFT code (192 atoms): 72 s on 32 vCPUs (AMD EPYC).", "HSE06 relaxation of the bulk, in our DFT code (2 atoms): 17 s on 16 vCPUs (AMD EPYC).", "HSE06 single points of the bicrystal and the perfect crystal, in our DFT code (192 atoms): 30 s on one H200.", "HSE06 single point of the cleaved cell, in our DFT code (192 atoms): 41 s on one H200.", "PBEsol relaxation of the bulk, in our DFT code (2 atoms): 4 s on 16 vCPUs (AMD EPYC).", "PBEsol single points of the bicrystal and the perfect crystal, in our DFT code (192 atoms): 86 s on 16 vCPUs (AMD EPYC).", "PBEsol single point of the cleaved cell, in our DFT code (192 atoms): 115 s on 32 vCPUs (AMD EPYC)."]}